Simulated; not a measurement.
{"formula": "Hf6CuC4", "space_group": "Cmcm", "property": "orbital make-up of the electronic states", "method": {"name": "r²SCAN, with Löwdin's projections of the states", "program": "our DFT code", "known_error": "In our tests on 61 crystals, our DFT code and VASP agreed within 0.05 eV on a centre and 1 point on a share nine times in ten, but another choice of orbitals often changes a share by 10 to 60% of itself, and typically moves a centre by 0.1 eV, or by 0.3 for an early metal's d and 0.7 for a metal's p."}, "notes": ["Our DFT code projects the states on free atoms' orbitals, made orthogonal by Löwdin's method, and our own script averages over energy, so counts and shares are approximate.", "A shell's centre is the mean energy of the middle 80% of its filled states, over all its element's atoms, and its marks are the means around their 10% and 90% points. Its count includes its share of the bonds, so a formally empty shell has one too.", "Energies are from the Fermi level, and states are counted down to −12 eV, or −17 for Hf 5d and C 2p. A shell may have gaps between its marks, so its centre is a mean and needn't be a level. Weight in a distant band can pull a mark far out, and the centre too.", "Densities of states are of both spins, and are converged to about 5%, except beside narrow peaks and in dips. Those at the Fermi level are averaged over about 0.1 eV, so beside a steep edge they take in its tail.", "The rest of the states lies in shells that aren't named, such as most elements' outer s, or in no orbital, as between the atoms. Most metals' empty p shells aren't projected on, so their neighbours' counts and shares take in part of that weight.", "These states are calculated without spin–orbit coupling, which would split Hf 5d."], "structure": {"cell": {"a": 3.314, "b": 10.983, "c": 17.286}, "sites": [["Hf", "4a", 0, 0, 0], ["Hf", "4c", 0, 0.1578, 0.25], ["Hf", "8f", 0, 0.2751, 0.5788], ["Hf", "8f", 0, 0.4609, 0.1533], ["Cu", "4c", 0, 0.8409, 0.25], ["C", "8f", 0, 0.0898, 0.1225], ["C", "8f", 0, 0.3615, 0.0403]], "relaxed_in": "r²SCAN", "starting_structure": "a guess, made by putting other elements into another crystal's structure, and relaxing or resizing it with learned potentials"}, "values": {"filled_shells": {"Hf 5d": {"electrons_per_atom": 2.9, "centre_eV": null, "lower_mark_eV": null, "upper_mark_eV": -0.6}, "Cu 3d": {"electrons_per_atom": 9.6, "centre_eV": -3.71, "lower_mark_eV": -4.2, "upper_mark_eV": -3.1}, "C 2p": {"electrons_per_atom": 3.4, "centre_eV": -3.11, "lower_mark_eV": -5.0, "upper_mark_eV": -1.7}}, "states_at_the_fermi_level_per_eV_per_atom": 0.31, "mean_states_per_eV_per_atom_in_ranges_from_the_fermi_level": {"−1.5 to 0 eV": 0.44, "−0.3 to 0 eV": 0.33, "0 to 0.3 eV": 0.3, "0 to 1.5 eV": 0.3}, "shares_at_the_fermi_level_percent": {"Hf 5d": 72, "C 2p": 11, "Cu 3d": 4, "the rest": 14}, "states_at_the_fermi_level_per_eV_per_atom_of_its_element": {"Hf 5d": 0.4, "Cu 3d": 0.13, "C 2p": 0.092}}, "ground_state": {"method": "r²SCAN", "program": "our DFT code", "energy_above_hull_meV_per_atom": 1, "magnetic_order": "none"}, "notes_on_the_results": {"notes": ["Part of Hf 5d lies far down, among the s bands, which pull its lower mark down to −8.4 eV, and can pull its centre too, which comes out at −2.92 eV, so neither is given as a value.", "Within 1.5 eV of the Fermi level the density of states, per eV and atom and averaged over about 0.1 eV, is highest (0.69) at −0.85 eV. It stays above half of that from −1.38 to −0.48 eV. Within 1.5 eV of the Fermi level it is lowest (0.19) at the lower end of that range."]}, "run_times": {"this_property": ["Our DFT code, r²SCAN single point with density of states (22 atoms, 363 k-points, 1,764-point k-mesh for the density of states): 5.2 min on 16 vCPUs (Intel Xeon)."]}}